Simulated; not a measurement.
{"material": "I4/mmm ZrAl₃(001) on P4/nmm ThOTe(001)", "family": "metals on semiconductors and insulators", "design": {"substrate": "ThOTe", "film": "ZrAl3", "fit": 1}, "method": "One abrupt interface between two stoichiometric slabs in vacuum, at 0 K, with the film strained to the substrate. Indices are on the axes of each space group's standard setting. Each crystal was relaxed beforehand in r²SCAN+rVV10 in VASP. The learned potential PET-MAD ranked its faces and endings, and with D3 chose the arrangement, and but for magnetic metals and some other magnets set the film's thinning and inner displacements and each slab's far face, which DFT holds as they are. r²SCAN+rVV10 in our DFT code (PAW, 480 eV, dipole correction) relaxed up to 6 Å on each side of the interface, and the same atoms of each slab alone, for up to three pairs of endings. The values are those of the pair with the highest work of separation less the cost of its two cuts, which is the potential's less what the bare slabs gain in DFT. Band edges are those of the unstrained bulk crystals in HSE06, plus any spin–orbit shift from r²SCAN in VASP, lined up by the atoms' potentials in each slab's middle, and followed to the interface along any field there.", "check_against_measurements": {"summary": "The barriers were compared with published measurements on 249 pairs, whatever face was measured and with a pair's two barriers related by its measured gap, and were 0.45 eV off for electrons and 0.53 for holes (root mean square), with the largest misses on wide gaps. Their differences between two substrates under one metal beat predicting none, though for electrons only narrowly without the gaps of over 5 eV, but those between two metals on one substrate didn't: they were 0.44 eV off against 0.38, though 70% of those measured at 0.2 eV or more had the right sign. The works were compared with those of 62 pairs, mostly from liquid drops on ceramics or glass and then raised by 28% (the median by which the solid metals' calculated surface energies exceed their liquids' measured surface tensions), and were 0.76 J/m² too high on average, most of all on nitrides, SiC and diamond, and their differences were worse than predicting none (1.04 against 0.54 J/m²). The dipole is unchecked. Where two metals' barriers were calculated to differ by 0.65 eV or more, the measured difference was typically a third of that, so a ranking of metals is the calculation's, and may not hold in real contacts. The 25 electron barriers that were calculated at 0.6 eV or less, with 1.5 eV or more for holes, were 0.5 eV too low on average. About a fifth of the library was added after this comparison: most of its magnets, ordered alloys and semimetals, every crystal of over 24 atoms, and those with Pr, Nd or a noble gas. Eleven electron barriers with those metals, seven of them Cr's, were then 0.77 eV off, or 0.43 without Cr on BN, which was 2.2 eV too low. Three more were stopped unfinished.", "properties": {"electron barrier": {"bar": "missed, with an error in a change of substrate of 0.63 eV, against a bar of 0.40 and 1.31 for predicting no change", "least_change_taken_as_resolved": "0.65 eV"}, "hole barrier": {"bar": "missed, with an error in a change of substrate of 0.80 eV, against a bar of 0.40 and 1.71 for predicting no change", "least_change_taken_as_resolved": "0.8 eV"}}, "failed": {"a barrier's change between two metals on one substrate": "an error of 0.44 eV, against a bar of 0.40 and 0.38 for predicting no change", "work of separation": "an error in a change of 1.04 J/m², against a bar of 0.45 and 0.54 for predicting no change"}}, "known_limit": "Against measurements of liquid metals on crystals with a gap, this method's works of separation did worse than predicting no change. They are those of ideal, clean faces, and can be many times the measured ones, above all on diamond, SiC and nitrides.", "warnings": ["Nothing tests how far the two crystals would react in time, or whether this interface could be grown. Other faces, endings or oxygen contents can give very different values."], "caution": "Some of these results are doubtful; see the notes after them.", "substrate": {"formula": "ThOTe", "space_group": "P4/nmm", "lattice_lengths_A": [4.131, 4.131, 7.666], "face": "(001)", "cells_in_the_ending": 1, "outer_planes_before_relaxing": "Te, Th at 1.5 Å, O₂ at 2.8 Å", "on_the_relaxed_bare_face": "each element's outermost atom lies at a depth of 0.0 Å for Te, 1.6 Å for Th and 2.9 Å for O", "hse06_gap_eV": 0.54, "r2scan_rvv10_gap_without_spin_orbit_coupling_eV": 0.61, "spin_orbit_coupling_included": true, "bare_ionisation_energy_eV": 5.44, "bare_electron_affinity_eV": 4.9}, "film": {"formula": "ZrAl3", "space_group": "I4/mmm", "lattice_lengths_A": [3.994, 3.994, 17.179], "face": "(001)", "cells_in_the_ending": 1, "outer_planes_before_relaxing": "ZrAl, Al₂ at 2.2 Å", "on_the_relaxed_bare_face": "each element's outermost atom lies at a depth of 0.0 Å for Al and 0.1 Å for Zr", "note": "The lattice lengths are the unstrained crystal's, and the bare levels the strained film's.", "bare_work_function_eV": 4.22}, "fit": "1 cell of ZrAl₃(001) on 1 of ThOTe(001), with [100] along [100], in 17.1 Å² and 34 atoms; the film is strained by +3.4% and +3.4% in the plane and −1.9% along its normal", "values": {"electron_barrier_eV": -0.33, "hole_barrier_eV": 0.87, "work_of_separation_J_per_m2": 0.95, "shortest_distance_across_A": 3.07, "interface_dipole_eV": -0.36}, "standard_errors": {"electron_barrier_eV": 0.33, "hole_barrier_eV": 0.33, "interface_dipole_eV": 0.33}, "definitions": {"electron_barrier_eV": "The substrate's conduction edge less the Fermi level.", "hole_barrier_eV": "The Fermi level less the substrate's valence edge.", "work_of_separation_J_per_m2": "The energy to part the interface into two relaxed slabs, with the film still strained.", "shortest_distance_across_A": "The shortest distance between an atom of the substrate and one of the film.", "interface_dipole_eV": "How far joining raises the film's levels against the substrate's, from where a common vacuum level puts them.", "standard_errors": "Rough allowances for tied endings, a field in a slab, charge in r²SCAN's bands or a semimetal's gap on the k-mesh. They aren't statistical, and leave out the method's own error."}, "search": ["the learned potential PET-MAD, with D3's dispersion, relaxed 32 placings of 2 pairs of endings, and has a work of separation of 1.10 J/m² for this one", "ThOTe ends, before relaxing and in one cell of its face, in Te, Th at 1.5 Å, O₂ at 2.8 Å", "ZrAl₃ ends, before relaxing and in one cell of its face, in ZrAl, Al₂ at 2.2 Å"], "other_endings": ["in the same DFT with ZrAl₃ ending in Al₂, ZrAl at 2.2 Å, which ranks 0.35 J/m² behind: electron barrier −0.18 eV, hole barrier 0.72 eV, dipole −0.39 eV and work of separation 0.62 J/m², with a bare work function of 4.33 eV for ZrAl₃ and Al–Te nearest across (its joined cell's furthest atom, of Al, moved 0.19 Å; less sure, for charge in r²SCAN's own bands and a negative barrier)"], "bonding": "shortest distance across 3.07 Å (Zr–Te, the film's atom first); contacts within 1.17 times their covalent radii and 0.7 Å of both atoms' shortest: Zr–Te 11.7 per nm² at 3.07 Å", "structure": {"cell_A": [[4.131, 0.0, 0.0], [0.0, 4.131, 0.0], [0.0, 0.0, 51.2]], "symbols": "Te Th O O Th Te Te Th O O Th Te Te Th O O Th Te Al Al Al Zr Al Al Zr Al Al Al Al Zr Al Al Zr Al", "substrate_atoms": 18, "positions_from_the_learned_potential_A": [[2.06, 0.0, 6.77], [4.13, 2.06, 8.32], [4.13, 4.13, 9.56], [2.06, 2.07, 9.56], [2.06, 0.0, 10.83], [0.0, 2.07, 12.29], [2.07, 0.0, 14.42], [0.0, 2.07, 15.91], [0.0, 0.0, 17.19], [2.07, 2.07, 17.19], [2.07, 0.0, 18.47], [0.0, 2.07, 19.96], [2.07, 0.0, 22.09], [4.13, 2.07, 23.46], [4.13, 4.13, 24.85], [2.06, 2.06, 24.81], [2.06, 0.0, 25.98], [0.0, 2.06, 27.6], [4.12, 2.06, 44.43], [2.07, 4.12, 44.43], [4.13, 4.13, 42.41], [2.06, 2.06, 42.31], [2.06, 4.13, 40.31], [4.13, 2.06, 40.31], [2.06, 2.06, 38.34], [4.13, 4.13, 38.19], [2.06, 4.12, 36.11], [4.13, 2.06, 36.11], [2.07, 2.06, 34.07], [0.0, 4.12, 33.9], [4.13, 2.06, 31.93], [2.06, 4.13, 31.93], [4.13, 4.13, 29.89], [2.06, 2.06, 30.03]], "relaxed_positions_A": [[2.06, 0.0, 6.77], [4.13, 2.06, 8.32], [4.13, 4.13, 9.56], [2.06, 2.07, 9.56], [2.06, 0.0, 10.83], [0.0, 2.07, 12.29], [2.07, 0.0, 14.42], [0.0, 2.07, 15.91], [0.0, 0.0, 17.19], [2.07, 2.07, 17.19], [2.07, 0.0, 18.47], [0.0, 2.07, 19.96], [2.07, 0.0, 22.09], [4.13, 2.07, 23.51], [4.13, 4.13, 24.88], [2.07, 2.06, 24.82], [2.07, 0.0, 26.07], [0.0, 2.06, 27.63], [4.13, 2.06, 44.5], [2.07, 4.13, 44.5], [4.13, 4.13, 42.48], [2.07, 2.06, 42.38], [2.06, 4.13, 40.38], [4.13, 2.06, 40.38], [2.07, 2.06, 38.41], [4.13, 4.13, 38.26], [2.07, 4.13, 36.18], [4.13, 2.07, 36.18], [2.07, 2.06, 34.1], [0.0, 4.13, 33.94], [4.13, 2.06, 31.96], [2.07, 4.13, 31.95], [4.13, 4.13, 29.9], [2.07, 2.06, 30.06]], "largest_force_eV_per_A": 0.067}, "notes_on_the_results": {"warnings": ["The Fermi level has reached r²SCAN's own conduction band, whose carriers hold it back, so the barriers are less sure. The edges are read just behind the relaxed atoms.", "A negative barrier's size isn't reliable, since the edges were corrected after the charge had settled, and the k-mesh misses the band's extremum. It means that there is little or no barrier, and that the other is about the gap."]}, "run_times": ["structure search with the learned potential PET-MAD and D3 (34 atoms): 99 s on 16 vCPUs (Intel Xeon).", "r²SCAN+rVV10 potentials and edges of a bulk crystal in our DFT code (6 atoms): 5 s on 16 vCPUs (AMD EPYC).", "HSE06 band edges of a bulk crystal in our DFT code (6 atoms): 14 s on 16 vCPUs (AMD EPYC).", "r²SCAN+rVV10 relaxation of a slab in our DFT code, 5 runs (16 to 34 atoms): 29 to 123 s each on 16 vCPUs (AMD EPYC).", "r²SCAN+rVV10 single point of a slab in our DFT code, 5 runs (16 to 34 atoms): 12 to 103 s each on 16 vCPUs (AMD EPYC, Intel Xeon)."]}